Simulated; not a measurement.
{"reaction": "Al(CH3CH(CH3)O)(CH3)2 + Si(NH2)4 → Al(CH3)2(NH2) + Si(NH2)3(OCH(CH3)2)", "site": "Si(NH2)4 stands for an amino group. The surface is silicon nitride.", "what": "Exchange. It breaks Al–O and Si–N, and makes Al–N and Si–O.", "abbreviations": {"CH3CH(CH3)O": "isopropoxide"}, "about": "In area-selective deposition, unwanted growth often starts at a few sites or flaws of the surface that should stay bare. This is one first reaction at such a site, of a precursor, a fragment of one, an inhibitor, a co-reactant or a by-product. The second reactant is a small molecule that stands for one site of a surface, and its other groups only cap the bonds that would go on into the solid. It's free in the gas, so it lacks the solid's stiffness, crowding and neighbouring sites, and a cap that bends round and binds can set a value or a trend. Each molecule is taken as a monomer, though some dimerise, as many of Al's do. The entropies and rates are those of two free molecules, so they don't give a chance of sticking to a surface. The reaction was listed by rule, so the same pair may react faster in another way, and its molecules may never have been made. A complex may be held by a cap, and needn't be the lowest. Formulas show which atoms were joined at the start, and no multiple bonds.", "method": {"program": "PySCF 2.15.1, in Gaussian basis sets with density fitting. Elements beyond Kr have scalar-relativistic core potentials, and lighter ones no relativity.", "search": "The learned potential OrbMol-v2 searched each molecule's shapes, conformers and spins. It sought the path from random guesses with the bonds half made, and by drawing the free molecules together, and followed each saddle down on both sides. Isomers of one complex are taken to interconvert freely.", "structures": "The lowest few forms of each molecule and the lowest path's saddles were relaxed in ωB97X-D3(BJ), in def2-TZVP with def2-SVP on C and H. So were that path's intermediates, and the reactants' complex and the deepest one where the potential binds them by over 34 kJ/mol, in one whole spin. That functional also gave the harmonic vibrations (by finite differences), the dipoles, the Mayer bond orders and the Hirshfeld charges, whose free atoms are spherical, spin-restricted Hartree–Fock ones.", "energies": "Single points on those structures in def2-TZVPD, with no counterpoise correction. ωB97M-V is the main method, and each molecule has the spin that is lowest in it. Open shells are unrestricted, and so is a singlet saddle, pair's complex or molecule with a partly filled d shell, where ωB97X-D3(BJ) finds that lower. Those states were tested for stability only in that functional, from which the others start. The d⁰ molecules of Cr, Ru and Os were tested too, unless a doubt says otherwise, but are taken as open shells only where all four functionals prefer that by 8 kJ/mol or more, since exact exchange favours it. Other singlet molecules are restricted and untested. r²SCAN has no exact exchange, and usually puts barriers too low. Spin–orbit coupling is left out, but for the levels of free O, OH and halogen atoms, which are from separate first-order PBE0 runs in our DFT code.", "CCSD(T)": "On restricted Hartree–Fock orbitals with a frozen core, in def2-TZVPP, plus MP2's change on going to def2-QZVPP. It isn't extrapolated to a complete basis. Transition metals' outer s and p shells, and the d shells of Ga to Br and In to I, are correlated in these valence bases with no counterpoise correction, which overbinds their saddles and complexes (by up to 26 kJ/mol, or 39%, in a few tests in MP2).", "thermal_terms": "Ideal gases at 1 bar, of rigid rotors with unscaled harmonic vibrations, each in one conformer. The entropy of modes under about 100 cm⁻¹ is damped by Grimme's formula. All the methods share these terms.", "rates": "Transition-state theory from the free reactants over each saddle, with Eckart's tunnelling. That is in series with their meeting, as hard spheres 5 Å across, and with the products' parting, by detailed balance with such a meeting (or for a single product, with its falling apart at kT/h). They're forward rates, in the limit of high pressure, with any complex in a steady state. An error of 10 kJ/mol changes one eightfold at 300 °C. The shared entropies' error can be tenfold too, and isn't in the spread."}, "known_errors": ["Against measurements on small molecules, ωB97M-V missed three of our five marks. Its reaction enthalpies are off by 7 kJ/mol on average (8%) in 27 cases with no transition metal, which passed, and by 20 (24%) in 14 with one, which missed. Its 16 rates of abstraction are off threefold on average, which passed. Its 12 other rates are off twentyfold, and their changes between like cases by 106%, which missed. The worst are its only two of transition metals: Ti(NMe2)4 with NH3 is ten million times too slow, for no known reason, and Fe(CO)4 with H2, which changes spin, 20,000 times too fast. Its 20 activation energies are off by 7 kJ/mol (42%), which missed. In that order CCSD(T), which lacks that Ti case, is off by 6%, 16%, elevenfold, eightfold and 21%. Four more cases have no calculated rate. Nearly all the rates are of silanes and germanes, and none is of Mo, W, Ru, Rh or Ir, nor of an exchange between centres, a silylation, an addition to an oxo or a transfer of O.", "In 47 random cases with a rate, most of them small, a separate search from other random starts gave one over ten times higher in 1 (2%), by 300,000 times, and over ten times lower in 2.", "DFT refines only the potential's lowest saddle for a stage, unless that fails. ", "No site's model was checked against a measurement on a surface. So a small difference between two sites may be chance."], "molecules": {"Al(CH3CH(CH3)O)(CH3)2": {"spin": "singlet", "reacting_bonds": ["Al–O 1.70 Å, order 1.14"], "charges_e": ["Al +0.61"], "dipole_D": 0.99, "symmetry_number": 1}, "Si(NH2)4": {"spin": "singlet", "reacting_bonds": ["Si–N 1.72 Å, order 1.18"], "charges_e": ["Si +0.46"], "dipole_D": 0.01, "symmetry_number": 4}, "Al(CH3)2(NH2)": {"spin": "singlet", "reacting_bonds": ["Al–N 1.78 Å, order 1.20"], "charges_e": ["Al +0.58"], "dipole_D": 0.51, "symmetry_number": 2}, "Si(NH2)3(OCH(CH3)2)": {"spin": "singlet", "reacting_bonds": ["Si–O 1.65 Å, order 1.15"], "charges_e": ["Si +0.48"], "dipole_D": 1.08, "symmetry_number": 1}}, "reaction_enthalpy_at_298_K_kJ_mol": {"ωB97M-V": -4.4, "PW6B95-D3(BJ)": -3.8, "PBE0-D3(BJ)": -3.2, "r²SCAN-D4": -3.9, "CCSD(T)": -4.4, "range": "1.2 kJ/mol, of values near zero", "signs": "agree"}, "of_which_zero_point_kJ_mol": -1.5, "reaction_entropy_at_298_K_J_mol_K": 2.9, "ωB97M-V_reaction_free_energy_at_1_bar_kJ_mol": {"100 °C": -5.6, "200 °C": -6.1, "300 °C": -6.7, "400 °C": -7.3}, "paths": [{"whole_spin": "singlet", "tries": 272, "path": "The lowest found. A lower one may exist.", "stages": [{"saddle_between": "the reactants' complex and an intermediate with both the old and the new bonds, by descents in DFT", "imaginary_mode_cm-1": "132i", "enthalpy_over_the_free_reactants_at_298_K_kJ_mol": {"ωB97M-V": -60.0, "PW6B95-D3(BJ)": -64.0, "PBE0-D3(BJ)": -61.7, "r²SCAN-D4": -60.1, "range": "4.0 kJ/mol, 7% of their mean size", "signs": "agree"}, "of_which_zero_point_kJ_mol": 11.9, "entropy_at_298_K_J_mol_K": -224.1, "parting": ["Al–O 1.84 Å, order 0.64", "Si–N 1.94 Å, order 0.79"], "forming": ["Al–N 1.92 Å, order 0.70", "Si–O 1.93 Å, order 0.56"], "charge_on_the_first_reactants_atoms_e": -0.02, "structure_Å": "Al 0.00 0.00 0.00; C 1.22 -1.41 -0.63; H 2.06 -1.01 -1.23; H 1.66 -1.96 0.21; H 0.70 -2.15 -1.26; C -1.47 -0.45 1.21; H -2.19 0.38 1.34; H -1.09 -0.70 2.22; H -2.05 -1.34 0.88; C -0.36 0.59 -3.70; H 0.26 -0.30 -3.50; H -0.97 0.39 -4.59; H 0.32 1.43 -3.92; C -1.24 0.90 -2.50; H -1.84 1.80 -2.70; C -2.20 -0.25 -2.18; H -2.83 0.00 -1.31; H -1.65 -1.18 -1.97; H -2.85 -0.44 -3.05; O -0.44 1.18 -1.34; N -0.21 3.68 -2.12; H -0.72 4.48 -1.77; H -0.62 3.35 -2.97; Si 0.70 2.69 -1.00; N 1.01 4.09 0.02; H 1.61 4.02 0.83; H 1.10 4.99 -0.41; N 0.90 1.59 0.59; H 1.91 1.53 0.74; H 0.49 2.03 1.40; N 2.14 2.11 -1.78; H 2.60 2.76 -2.39; H 2.12 1.19 -2.20"}, {"imaginary_mode_cm-1": "52i", "enthalpy_over_the_free_reactants_at_298_K_kJ_mol": {"ωB97M-V": -78.6, "PW6B95-D3(BJ)": -78.4, "PBE0-D3(BJ)": -74.9, "r²SCAN-D4": -75.4, "range": "3.7 kJ/mol, 5% of their mean size", "signs": "agree"}, "of_which_zero_point_kJ_mol": 6.4, "entropy_at_298_K_J_mol_K": -209.9, "parting": ["Al–O 1.94 Å, order 0.46", "Si–N 2.83 Å, order 0.11"], "forming": ["Al–N 1.85 Å, order 0.91", "Si–O 1.72 Å, order 0.84"], "charge_on_the_first_reactants_atoms_e": -0.01, "structure_Å": "Al 0.00 0.00 0.00; C 0.64 -1.68 -0.81; H 1.51 -1.52 -1.47; H -0.10 -2.26 -1.38; H 0.99 -2.35 0.00; C -1.56 0.01 1.21; H -2.37 -0.65 0.88; H -1.27 -0.33 2.22; H -1.98 1.02 1.31; C -0.32 0.24 -3.66; H 0.11 -0.70 -3.30; H 0.51 0.92 -3.91; H -0.90 0.04 -4.57; C -1.21 0.86 -2.60; H -1.63 1.80 -2.99; C -2.36 -0.03 -2.16; H -2.96 0.46 -1.38; H -3.00 -0.25 -3.02; H -1.99 -0.99 -1.76; O -0.41 1.24 -1.44; N -0.18 3.52 0.08; H 0.10 3.14 0.97; H -0.23 4.53 0.10; Si 0.35 2.78 -1.36; N 1.96 2.59 -1.91; H 2.41 3.41 -2.27; H 2.58 2.05 -1.33; N 1.39 1.05 0.62; H 1.36 1.39 1.57; H 2.33 0.69 0.48; N -0.32 3.82 -2.56; H -0.03 3.78 -3.52; H -1.21 4.26 -2.45"}], "lowest_complexes_found": [{"what": "the reactants' complex", "enthalpy_over_the_free_reactants_at_298_K_kJ_mol": {"ωB97M-V": -116.5, "PW6B95-D3(BJ)": -115.0, "PBE0-D3(BJ)": -120.4, "r²SCAN-D4": -119.7, "range": "5.4 kJ/mol, 5% of their mean size", "signs": "agree"}, "entropy_at_298_K_J_mol_K": -202.8, "parting": ["Al–O 1.75 Å, order 0.93", "Si–N 1.80 Å, order 0.92"], "forming": ["Al–N 2.05 Å, order 0.55", "Si–O 3.64 Å, order 0.00"], "charge_on_the_first_reactants_atoms_e": -0.25}, {"what": "an intermediate with both the old and the new bonds", "enthalpy_over_the_free_reactants_at_298_K_kJ_mol": {"ωB97M-V": -86.0, "PW6B95-D3(BJ)": -89.5, "PBE0-D3(BJ)": -87.1, "r²SCAN-D4": -85.6, "range": "3.9 kJ/mol, 4% of their mean size", "signs": "agree"}, "entropy_at_298_K_J_mol_K": -212.1, "parting": ["Al–O 1.86 Å, order 0.58", "Si–N 2.03 Å, order 0.70"], "forming": ["Al–N 1.91 Å, order 0.72", "Si–O 1.80 Å, order 0.67"], "charge_on_the_first_reactants_atoms_e": 0.01}]}], "rates": {"°C": [100, 200, 300, 400], "log10_rate_constant_cm3_per_molecule_and_s": {"ωB97M-V": [-9.9, -11.2, -12.2, -12.8], "PW6B95-D3(BJ)": [-9.7, -10.8, -11.8, -12.5], "PBE0-D3(BJ)": [-9.8, -11.1, -12.0, -12.7], "r²SCAN-D4": [-9.9, -11.2, -12.2, -12.8], "range": [0.2, 0.4, 0.4, 0.3]}, "ωB97M-V_log10_chance_per_collision": [-0.4, -1.8, -2.8, -3.5], "ωB97M-V_limited_at_300_°C_by": "a saddle", "ωB97M-V_tunnelling_factor_at_the_highest_saddle": [1.0, 1.0, 1.0, 1.0]}, "doubts": ["Some of these results are doubtful; see the notes after them."], "notes_on_the_results": {"doubts": ["The pair has a bound form at -117 kJ/mol in ωB97M-V, far under both the free reactants and the products. Unless only a cap holds that, the molecule may stay on the site instead, or react in another way.", "Its highest saddle lies below the free reactants in electronic energy, where transition-state theory overstates the rate. No barrier was sought on the way into the complex before it."]}, "run_times": ["search over shapes, conformers and spins, with the learned potential OrbMol-v2, 4 runs (12 to 21 atoms): 33 to 94 s each on 4 vCPUs (AMD EPYC).", "ωB97X-D3(BJ) relaxations and vibrations, and single points in four functionals, in PySCF, 3 runs (13 to 21 atoms): 249 to 938 s each on 8 vCPUs (AMD EPYC).", "ωB97X-D3(BJ) relaxations and vibrations, and single points in four functionals, in PySCF (12 atoms): 350 s on 4 vCPUs (AMD EPYC).", "search for a reaction's path, with the learned potential OrbMol-v2, 2 runs (33 atoms): 2,941 to 3,379 s each on 16 vCPUs (AMD EPYC).", "ωB97X-D3(BJ) saddle search and vibrations, and single points in four functionals, in PySCF, 2 runs (33 atoms): 6,018 to 9,253 s each on 16 vCPUs (AMD EPYC).", "ωB97X-D3(BJ) relaxation of a complex, its vibrations, and single points in four functionals, in PySCF, 2 runs (33 atoms): 4,607 to 6,191 s each on 16 vCPUs (AMD EPYC).", "CCSD(T) in a triple-zeta basis, and MP2 in that and a quadruple-zeta one, in PySCF (20 atoms): 2,099 s on 16 vCPUs (Intel Xeon).", "CCSD(T) in a triple-zeta basis, and MP2 in that and a quadruple-zeta one, in PySCF, 2 runs (12 to 13 atoms): 321 to 657 s each on 8 vCPUs (AMD EPYC, Intel Xeon).", "CCSD(T) in a triple-zeta basis, and MP2 in that and a quadruple-zeta one, in PySCF (21 atoms): 3,115 s on 32 vCPUs (AMD EPYC)."]}